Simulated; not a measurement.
{"formula": "Ba3Pt3Zn", "space_group": "Cmcm", "property": "plasma frequency and Fermi velocity", "method": {"name": "r²SCAN", "program": "The DFT code and BoltzTraP2 26.3.1", "known_error": "In our tests on 28 metals, its plasma frequencies missed the measured ones by 13% in the median and were mostly too high, most of all in the magnets Fe and FeSn, at 1.7 and 2.6 times the measured."}, "notes": ["BoltzTraP2 interpolated the bands from 700 irreducible k-points. The sums over the Fermi surface are at 300 K, without spin–orbit coupling. The plasma frequency is Drude's, unscreened. All electrons are taken to have one mean free path λ, which isn't calculated. Correlations that make electrons heavier are left out."], "structure": {"cell": {"a": 4.489, "b": 11.458, "c": 14.803}, "sites": [["Ba", "4c", 0, -0.0042, 0.25], ["Ba", "8f", 0, 0.2758, 0.1059], ["Pt", "4c", 0, 0.6822, 0.25], ["Pt", "8f", 0, 0.4339, 0.5791], ["Zn", "4a", 0, 0, 0]], "relaxed_in": "r²SCAN", "starting_structure": "a guess, made by putting other elements into a known structure and scaling its cell"}, "values": {"plasma_frequency_eV": 2.6, "rms_fermi_velocity_1e5_m_per_s": 3.55, "resistivity_times_mean_free_path_1e-16_ohm_m2": 27.7, "lowest_plasma_frequency_eV": 1.89, "highest_plasma_frequency_eV": 2.99, "resistivity_times_mean_free_path_along_best_axis_1e-16_ohm_m2": 21.3, "resistivity_times_mean_free_path_along_worst_axis_1e-16_ohm_m2": 46.1}, "ground_state": {"method": "r²SCAN", "program": "dft", "energy_above_hull_meV_per_atom": 54, "magnetic_order": "none"}, "notes_on_the_results": {"notes": ["The plasma frequency is 2.99 eV along c, 2.78 along a and 1.89 along b, with a root mean square of 2.60. On their own k-mesh, these sums have 0.56 states per eV and atom at the Fermi level.", "The resistivity times λ is 21.3 × 10⁻¹⁶ Ω m² along c, 25.3 along a and 46.1 along b, with a harmonic mean of 27.7."]}, "run_times": {"this_property": ["r²SCAN single point with band energies, 7 runs (14 atoms, 180 k-points): from 18 s (bands at 50 k-points) to 89 s (bands at 700 k-points) on 16 vCPUs (Intel Xeon), summing to 7.5 min.", "BoltzTraP2, band interpolation and Boltzmann transport, 4 runs (14 atoms): from 2 s (7 bands, 50 irreducible k-points) to 7 s (9 bands, 700 irreducible k-points) on 4 vCPUs (AMD EPYC), summing to 15 s.", "Together these used 2.0 vCPU-hours."]}}